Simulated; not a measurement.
{"material": "P4/nmm NdOBr(001) on Pnnm OsSb₂(010)", "family": "junctions of semiconductors and insulators", "design": {"substrate": "OsSb2", "film": "NdOBr", "fit": 1}, "method": "One abrupt interface between two stoichiometric slabs in vacuum, at 0 K, with the film strained to the substrate. Indices are on the axes of each space group's standard setting. Each crystal was relaxed beforehand in r²SCAN+rVV10 in VASP. The learned potential PET-MAD ranked its faces and endings, and with D3 chose the arrangement, and but for magnetic metals and some other magnets set the film's thinning and inner displacements and each slab's far face, which DFT holds as they are. r²SCAN+rVV10 in our DFT code (PAW, 480 eV, dipole correction) relaxed up to 6 Å on each side of the interface, and the same atoms of each slab alone, for up to three pairs of endings. The values are those of the pair with the highest work of separation less the cost of its two cuts, which is the potential's less what the bare slabs gain in DFT. Band edges are those of the unstrained bulk crystals in HSE06, plus any spin–orbit shift from r²SCAN in VASP, lined up by the atoms' potentials in each slab's middle, and followed to the interface along any field there.", "check_against_measurements": {"summary": "The valence offsets were compared with published measurements on 103 pairs, whatever face was measured, and the conduction offsets on 40, many of them derived from measured gaps. They were 0.91 and 0.93 eV off (root mean square). Half of the valence offsets were within 0.38 eV, but 19 missed by over 1 eV, and the worst by 3.9 eV. Sorted afterwards, those with a face that is said to be made neutral by a partly filled plane, or with a warning of a field, did no better than predicting no change, and those with a gap of over 6 eV were about 1.2 eV off. The work and the dipole are unchecked. About a fifth of the library was added after this comparison: most of its magnets, ordered alloys and semimetals, every crystal of over 24 atoms, and those with Pr, Nd or a noble gas.", "properties": {"valence offset": {"bar": "missed, with a mean error in a change of 0.92 eV, against a bar of 0.35 and 1.76 for predicting no change", "least_change_taken_as_resolved": "0.95 eV"}, "conduction offset": {"bar": "missed, with a mean error in a change of 0.70 eV, against a bar of 0.35 and 1.42 for predicting no change", "least_change_taken_as_resolved": "0.95 eV"}}}, "warnings": ["The 4f electrons of Nd are held in the core, as for a trivalent atom, by pslibrary's PAW files with an added f projector that was set by agreement with VASP.", "In real NdOBr, 4f levels can lie inside this gap, which may then be narrower by half an eV or more, and neither code has them.", "Nothing tests how far the two crystals would react in time, or whether this interface could be grown. Other faces, endings or oxygen contents can give very different values."], "caution": "Some of these results are doubtful; see the notes after them.", "substrate": {"formula": "OsSb2", "space_group": "Pnnm", "lattice_lengths_A": [5.95, 6.703, 3.226], "face": "(010)", "cells_in_the_ending": 1, "outer_planes_before_relaxing": "Sb, Os at 0.9 Å, Sb at 1.9 Å", "on_the_relaxed_bare_face": "each element's outermost atom lies at a depth of 0.0 Å for Sb and 1.2 Å for Os", "hse06_gap_eV": 0.88, "r2scan_rvv10_gap_without_spin_orbit_coupling_eV": 0.51, "spin_orbit_coupling_included": true, "bare_ionisation_energy_eV": 5.5, "bare_electron_affinity_eV": 4.62}, "film": {"formula": "NdOBr", "space_group": "P4/nmm", "lattice_lengths_A": [4.047, 4.047, 7.501], "face": "(001)", "cells_in_the_ending": 1, "outer_planes_before_relaxing": "Br, Nd at 1.5 Å, O₂ at 2.7 Å", "on_the_relaxed_bare_face": "each element's outermost atom lies at a depth of 0.0 Å for Br, 1.6 Å for Nd and 2.8 Å for O", "note": "The lattice lengths are the unstrained crystal's, and the bare levels the strained film's.", "hse06_gap_eV": 5.5, "r2scan_rvv10_gap_without_spin_orbit_coupling_eV": 4.92, "spin_orbit_coupling_included": true, "bare_ionisation_energy_eV": 7.67, "bare_electron_affinity_eV": 2.18}, "fit": "6 cells of NdOBr(001) on 5 of OsSb₂(010), with [1-20] along [10-2], in 96.0 Å² and 213 atoms; the film is strained by +1.6% and −3.9% in the plane and +2.3% along its normal", "values": {"valence_offset_eV": -2.29, "conduction_offset_eV": 2.32, "work_of_separation_J_per_m2": 0.2, "shortest_distance_across_A": 3.5, "interface_dipole_eV": -0.12, "alignment": "straddling (type I), with the lower conduction edge in OsSb₂ and the higher valence edge in OsSb₂"}, "standard_errors": {}, "definitions": {"valence_offset_eV": "The film's valence edge less the substrate's.", "conduction_offset_eV": "The film's conduction edge less the substrate's.", "work_of_separation_J_per_m2": "The energy to part the interface into two relaxed slabs, with the film still strained.", "shortest_distance_across_A": "The shortest distance between an atom of the substrate and one of the film.", "interface_dipole_eV": "How far joining raises the film's levels against the substrate's, from where a common vacuum level puts them."}, "search": ["the learned potential PET-MAD, with D3's dispersion, relaxed 32 placings, and has a work of separation of 0.24 J/m² for this one", "OsSb₂ ends, before relaxing and in one cell of its face, in Sb, Os at 0.9 Å, Sb at 1.9 Å", "NdOBr ends, before relaxing and in one cell of its face, in Br, Nd at 1.5 Å, O₂ at 2.7 Å", "the potential has no spin, and was given La in place of Nd"], "other_endings": [], "bonding": "shortest distance across 3.50 Å (Br–Sb, the film's atom first); contacts within 1.17 times their covalent radii and 0.7 Å of both atoms' shortest: none", "structure": {"cell_A": [[-6.451, 5.95, 0.0], [-9.677, -5.95, 0.0], [0.0, 0.0, 60.48]], "symbols": "Sb Os Sb Sb Os Sb Sb Os Sb Sb Os Sb Sb Os Sb Sb Os Sb Sb Os Sb Sb Os Sb Sb Os Sb Sb Os Sb Sb Os Sb Sb Os Sb Sb Os Sb Sb Os Sb Sb Os Sb Sb Os Sb Sb Os Sb Sb Os Sb Sb Os Sb Sb Os Sb Sb Os Sb Sb Os Sb Sb Os Sb Sb Os Sb Sb Os Sb Sb Os Sb Sb Os Sb Sb Os Sb Sb Os Sb Sb Os Sb Sb Os Sb Sb Os Sb Sb Os Sb Sb Os Sb Sb Os Sb Br Nd O O Nd Br Br Nd O O Nd Br Br Nd O O Nd Br Br Nd O O Nd Br Br Nd O O Nd Br Br Nd O O Nd Br Br Nd O O Nd Br Br Nd O O Nd Br Br Nd O O Nd Br Br Nd O O Nd Br Br Nd O O Nd Br Br Nd O O Nd Br Br Nd O O Nd Br Br Nd O O Nd Br Br Nd O O Nd Br Br Nd O O Nd Br Br Nd O O Nd Br Br Nd O O Nd Br", "substrate_atoms": 105, "positions_from_the_learned_potential_A": [[-4.84, -1.8, 6.91], [-12.9, -0.09, 8.15], [-11.29, 1.9, 8.86], [-6.45, -1.1, 10.44], [-11.29, 2.96, 11.34], [-12.9, 1.08, 12.3], [-4.84, -1.9, 13.75], [-12.9, -0.0, 14.7], [-11.29, 1.9, 15.65], [-6.45, -1.08, 17.1], [-11.29, 2.98, 18.05], [-12.9, 1.08, 19.0], [-4.84, -1.9, 20.46], [-12.9, -0.0, 21.4], [-11.29, 1.9, 22.35], [-6.45, -1.08, 23.81], [-4.84, -2.96, 24.77], [-12.9, 1.1, 25.67], [-4.83, -1.93, 27.26], [-12.91, 0.11, 27.98], [-11.29, 1.82, 29.23], [-8.07, 4.15, 6.91], [-9.68, -0.09, 8.15], [-8.07, 1.9, 8.86], [-3.23, -1.1, 10.44], [-8.07, 2.96, 11.34], [-9.68, 1.08, 12.3], [-8.06, 4.05, 13.75], [-9.68, -0.0, 14.7], [-8.06, 1.9, 15.65], [-3.23, -1.08, 17.1], [-8.06, 2.98, 18.05], [-9.68, 1.08, 19.0], [-8.06, 4.05, 20.46], [-9.68, -0.0, 21.4], [-8.06, 1.9, 22.35], [-3.23, -1.08, 23.81], [-8.06, 2.99, 24.77], [-9.67, 1.1, 25.68], [-8.06, 4.04, 27.25], [-9.67, 0.09, 27.98], [-8.05, 1.8, 29.18], [-4.84, 4.15, 6.91], [-6.45, -0.09, 8.15], [-4.84, 1.9, 8.86], [-6.45, 4.85, 10.44], [-4.84, 2.96, 11.34], [-6.45, 1.08, 12.3], [-4.84, 4.05, 13.75], [-6.45, -0.0, 14.7], [-4.84, 1.9, 15.65], [-6.45, 4.87, 17.1], [-4.84, 2.98, 18.05], [-6.45, 1.08, 19.0], [-4.84, 4.05, 20.46], [-6.45, -0.0, 21.4], [-4.84, 1.9, 22.35], [-6.45, 4.87, 23.81], [-4.84, 2.99, 24.76], [-6.45, 1.09, 25.67], [-4.84, 4.11, 27.19], [-6.45, 0.07, 27.97], [-4.83, 1.84, 29.03], [-11.29, -1.8, 6.91], [-3.23, -0.09, 8.15], [-11.29, -4.05, 8.86], [-12.9, -1.1, 10.44], [-11.29, -2.99, 11.34], [-3.23, 1.08, 12.3], [-11.29, -1.9, 13.75], [-3.23, -0.0, 14.7], [-11.29, -4.05, 15.65], [-12.9, -1.08, 17.1], [-11.29, -2.98, 18.05], [-3.23, 1.08, 19.0], [-11.29, -1.9, 20.46], [-3.23, -0.0, 21.4], [-11.29, -4.05, 22.35], [-12.9, -1.08, 23.81], [-11.3, -2.95, 24.76], [-3.22, 1.09, 25.66], [-11.3, -1.84, 27.19], [-3.22, 0.07, 27.96], [-11.3, -4.08, 29.05], [-8.07, -1.8, 6.91], [-6.45, 5.86, 8.15], [-8.07, -4.05, 8.86], [-9.68, -1.1, 10.44], [-8.07, -2.99, 11.34], [-9.68, -4.87, 12.3], [-8.06, -1.9, 13.75], [0.0, 0.0, 14.7], [-8.06, -4.05, 15.65], [-9.68, -1.08, 17.1], [-8.06, -2.98, 18.05], [-9.68, -4.87, 19.0], [-8.06, -1.9, 20.46], [0.0, 0.0, 21.4], [-8.06, -4.05, 22.35], [-9.68, -1.08, 23.81], [-8.07, -2.95, 24.76], [-9.68, -4.85, 25.67], [-8.07, -1.9, 27.23], [-9.68, -5.85, 27.97], [-8.08, -4.09, 29.19], [-7.46, 1.05, 53.57], [-8.8, 3.53, 51.92], [-6.92, 3.04, 50.65], [-9.34, 1.55, 50.68], [-7.46, 1.05, 49.4], [-8.8, 3.53, 47.85], [-7.46, 1.05, 45.67], [-8.8, 3.53, 44.12], [-6.92, 3.03, 42.9], [-9.34, 1.55, 42.95], [-7.46, 1.05, 41.72], [-8.8, 3.53, 40.17], [-7.46, 1.05, 38.0], [-8.81, 3.52, 36.45], [-6.93, 3.03, 35.17], [-9.34, 1.55, 35.16], [-7.46, 1.05, 33.9], [-8.81, 3.62, 32.28], [-11.22, 2.05, 53.57], [-6.11, -1.43, 51.92], [-4.23, -1.92, 50.65], [-6.65, -3.41, 50.68], [-11.22, 2.04, 49.4], [-6.11, -1.43, 47.85], [-11.22, 2.04, 45.67], [-6.12, -1.43, 44.12], [-4.23, -1.93, 42.9], [-6.65, -3.41, 42.95], [-11.22, 2.04, 41.72], [-6.11, -1.43, 40.17], [-11.22, 2.04, 38.0], [-6.12, -1.43, 36.43], [-4.24, -1.93, 35.15], [-6.65, -3.41, 35.16], [-11.23, 2.04, 33.89], [-6.12, -1.4, 32.22], [-8.53, -2.91, 53.57], [-9.88, -0.44, 51.92], [-7.99, -0.93, 50.65], [-10.41, -2.42, 50.68], [-8.53, -2.92, 49.4], [-9.88, -0.44, 47.85], [-8.53, -2.92, 45.67], [-9.88, -0.44, 44.12], [-8.0, -0.93, 42.9], [-10.42, -2.42, 42.95], [-8.53, -2.92, 41.72], [-9.88, -0.44, 40.17], [-8.53, -2.92, 38.0], [-9.87, -0.43, 36.43], [-7.99, -0.93, 35.13], [-10.4, -2.42, 35.2], [-8.53, -2.91, 33.9], [-9.89, -0.47, 32.23], [-12.3, -1.92, 53.57], [-13.64, 0.56, 51.92], [-11.76, 0.06, 50.65], [-14.17, -1.43, 50.68], [-12.3, -1.92, 49.4], [-13.64, 0.55, 47.85], [-12.3, -1.93, 45.67], [-13.64, 0.55, 44.12], [-11.76, 0.06, 42.9], [-14.18, -1.43, 42.95], [-12.3, -1.93, 41.72], [-13.64, 0.55, 40.17], [-12.3, -1.93, 38.0], [-13.63, 0.56, 36.44], [-11.75, 0.07, 35.15], [-14.17, -1.43, 35.23], [-12.3, -1.93, 33.95], [-13.65, 0.48, 32.31], [-6.38, 5.02, 53.57], [-10.95, -4.4, 51.92], [-9.07, -4.9, 50.65], [-1.81, -0.43, 50.68], [-6.38, 5.02, 49.4], [-10.95, -4.41, 47.85], [-6.38, 5.02, 45.67], [-10.95, -4.4, 44.12], [-9.07, -4.9, 42.9], [-1.81, -0.44, 42.95], [-6.38, 5.02, 41.72], [-10.95, -4.41, 40.17], [-6.38, 5.02, 38.0], [-10.95, -4.4, 36.46], [-9.06, -4.89, 35.17], [-1.82, -0.44, 35.23], [-6.39, 5.01, 33.96], [-10.95, -4.43, 32.38], [-3.7, 0.06, 53.57], [-5.04, 2.54, 51.92], [-3.15, 2.04, 50.65], [-5.57, 0.56, 50.68], [-3.7, 0.06, 49.4], [-5.04, 2.54, 47.85], [-3.7, 0.06, 45.67], [-5.04, 2.54, 44.12], [-3.16, 2.04, 42.9], [-5.58, 0.55, 42.95], [-3.7, 0.06, 41.72], [-5.04, 2.54, 40.17], [-3.7, 0.06, 38.0], [-5.04, 2.53, 36.46], [-3.16, 2.04, 35.19], [-5.59, 0.55, 35.2], [-3.7, 0.06, 33.95], [-5.04, 2.56, 32.36]], "relaxed_positions_A": [[-4.84, -1.8, 6.91], [-12.9, -0.09, 8.15], [-11.29, 1.9, 8.86], [-6.45, -1.1, 10.44], [-11.29, 2.96, 11.34], [-12.9, 1.08, 12.3], [-4.84, -1.9, 13.75], [-12.9, 0.0, 14.7], [-11.29, 1.9, 15.65], [-6.45, -1.08, 17.1], [-11.29, 2.98, 18.05], [-12.9, 1.08, 19.0], [-4.84, -1.9, 20.46], [-12.9, 0.0, 21.4], [-11.29, 1.9, 22.35], [-6.45, -1.08, 23.81], [-4.84, -2.97, 24.76], [-12.91, 1.1, 25.69], [-4.83, -1.93, 27.22], [-12.91, 0.09, 27.98], [-11.28, 1.83, 29.21], [-8.07, 4.15, 6.91], [-9.68, -0.09, 8.15], [-8.07, 1.9, 8.86], [-3.23, -1.1, 10.44], [-8.07, 2.96, 11.34], [-9.68, 1.08, 12.3], [-8.06, 4.05, 13.75], [-9.68, 0.0, 14.7], [-8.06, 1.9, 15.65], [-3.23, -1.08, 17.1], [-8.06, 2.98, 18.05], [-9.68, 1.08, 19.0], [-8.06, 4.05, 20.46], [-9.68, 0.0, 21.4], [-8.06, 1.9, 22.35], [-3.23, -1.08, 23.81], [-8.06, 2.98, 24.77], [-9.67, 1.1, 25.69], [-8.06, 4.03, 27.22], [-9.67, 0.08, 27.98], [-8.03, 1.8, 29.17], [-4.84, 4.15, 6.91], [-6.45, -0.09, 8.15], [-4.84, 1.9, 8.86], [-6.45, 4.85, 10.44], [-4.84, 2.96, 11.34], [-6.45, 1.08, 12.3], [-4.84, 4.05, 13.75], [-6.45, 0.0, 14.7], [-4.84, 1.9, 15.65], [-6.45, 4.87, 17.1], [-4.84, 2.98, 18.05], [-6.45, 1.08, 19.0], [-4.84, 4.05, 20.46], [-6.45, 0.0, 21.4], [-4.84, 1.9, 22.35], [-6.45, 4.87, 23.81], [-4.84, 2.99, 24.76], [-6.45, 1.1, 25.68], [-4.84, 4.08, 27.19], [-6.44, 0.05, 27.96], [-4.82, 1.82, 29.07], [-11.29, -1.8, 6.91], [-3.23, -0.09, 8.15], [-11.29, -4.05, 8.86], [-12.9, -1.1, 10.44], [-11.29, -2.99, 11.34], [-3.23, 1.08, 12.3], [-11.29, -1.9, 13.75], [-3.23, 0.0, 14.7], [-11.29, -4.05, 15.65], [-12.9, -1.08, 17.1], [-11.29, -2.98, 18.05], [-3.23, 1.08, 19.0], [-11.29, -1.9, 20.46], [-3.23, 0.0, 21.4], [-11.29, -4.05, 22.35], [-12.9, -1.08, 23.81], [-11.29, -2.96, 24.75], [-3.22, 1.1, 25.67], [-11.3, -1.86, 27.17], [-3.21, 0.05, 27.95], [-11.3, -4.08, 29.07], [-8.07, -1.8, 6.91], [-6.45, 5.86, 8.15], [-8.07, -4.05, 8.86], [-9.68, -1.1, 10.44], [-8.07, -2.99, 11.34], [-9.68, -4.87, 12.3], [-8.06, -1.9, 13.75], [0.0, 0.0, 14.7], [-8.06, -4.05, 15.65], [-9.68, -1.08, 17.1], [-8.06, -2.98, 18.05], [-9.68, -4.87, 19.0], [-8.06, -1.9, 20.46], [0.0, 0.0, 21.4], [-8.06, -4.05, 22.35], [-9.68, -1.08, 23.81], [-8.07, -2.96, 24.76], [-9.68, -4.85, 25.68], [-8.07, -1.9, 27.2], [-9.68, -5.87, 27.97], [-8.08, -4.08, 29.16], [-7.46, 1.06, 53.55], [-8.8, 3.54, 51.9], [-6.92, 3.04, 50.63], [-9.33, 1.55, 50.66], [-7.46, 1.05, 49.38], [-8.8, 3.53, 47.83], [-7.46, 1.05, 45.65], [-8.8, 3.53, 44.11], [-6.92, 3.04, 42.88], [-9.34, 1.55, 42.93], [-7.46, 1.05, 41.7], [-8.8, 3.53, 40.15], [-7.46, 1.05, 37.98], [-8.81, 3.52, 36.44], [-6.93, 3.03, 35.22], [-9.34, 1.55, 35.23], [-7.45, 1.06, 34.02], [-8.8, 3.62, 32.42], [-11.22, 2.05, 53.55], [-6.11, -1.42, 51.9], [-4.23, -1.92, 50.63], [-6.65, -3.41, 50.66], [-11.22, 2.05, 49.38], [-6.11, -1.43, 47.83], [-11.22, 2.04, 45.65], [-6.11, -1.43, 44.11], [-4.23, -1.92, 42.88], [-6.65, -3.41, 42.93], [-11.22, 2.05, 41.7], [-6.11, -1.43, 40.15], [-11.22, 2.04, 37.98], [-6.12, -1.43, 36.42], [-4.24, -1.93, 35.19], [-6.64, -3.41, 35.23], [-11.22, 2.05, 34.0], [-6.11, -1.39, 32.35], [-8.53, -2.91, 53.55], [-9.88, -0.43, 51.9], [-7.99, -0.93, 50.63], [-10.41, -2.41, 50.66], [-8.53, -2.91, 49.38], [-9.87, -0.43, 47.83], [-8.53, -2.91, 45.65], [-9.88, -0.43, 44.11], [-7.99, -0.93, 42.88], [-10.41, -2.42, 42.93], [-8.53, -2.91, 41.7], [-9.87, -0.43, 40.15], [-8.53, -2.91, 37.98], [-9.87, -0.43, 36.42], [-7.99, -0.93, 35.18], [-10.4, -2.41, 35.27], [-8.54, -2.91, 34.02], [-9.88, -0.47, 32.35], [-12.3, -1.92, 53.55], [-13.64, 0.56, 51.9], [-11.75, 0.07, 50.63], [-14.17, -1.42, 50.66], [-12.3, -1.92, 49.38], [-13.64, 0.56, 47.83], [-12.29, -1.92, 45.65], [-13.64, 0.56, 44.11], [-11.76, 0.06, 42.88], [-14.18, -1.42, 42.93], [-12.3, -1.92, 41.7], [-13.64, 0.56, 40.15], [-12.29, -1.92, 37.98], [-13.63, 0.57, 36.44], [-11.75, 0.07, 35.19], [-14.17, -1.42, 35.3], [-12.3, -1.92, 34.06], [-13.64, 0.47, 32.44], [-6.38, 5.02, 53.55], [-10.95, -4.4, 51.9], [-9.07, -4.89, 50.63], [-1.81, -0.43, 50.66], [-6.38, 5.02, 49.38], [-10.95, -4.4, 47.83], [-6.38, 5.02, 45.65], [-10.95, -4.4, 44.11], [-9.07, -4.9, 42.88], [-1.81, -0.43, 42.93], [-6.38, 5.02, 41.7], [-10.95, -4.4, 40.15], [-6.38, 5.02, 37.98], [-10.95, -4.4, 36.45], [-9.06, -4.89, 35.22], [-1.82, -0.44, 35.3], [-6.38, 5.02, 34.08], [-10.94, -4.44, 32.53], [-3.69, 0.07, 53.55], [-5.04, 2.54, 51.9], [-3.15, 2.05, 50.63], [-5.57, 0.56, 50.66], [-3.69, 0.06, 49.38], [-5.04, 2.54, 47.83], [-3.69, 0.06, 45.65], [-5.04, 2.54, 44.11], [-3.16, 2.04, 42.88], [-5.58, 0.56, 42.93], [-3.69, 0.06, 41.7], [-5.04, 2.54, 40.15], [-3.69, 0.06, 37.98], [-5.04, 2.54, 36.45], [-3.16, 2.04, 35.23], [-5.59, 0.55, 35.26], [-3.69, 0.06, 34.06], [-5.04, 2.59, 32.52]], "largest_force_eV_per_A": 0.072}, "notes_on_the_results": {"warnings": ["Alone, the slab of OsSb₂ has states deep in its gap, as a face that isn't fully reconstructed does. Its bare levels, the dipole and the work may therefore be far from a real surface's, and so may the line-up where the crystals hardly bond."]}, "run_times": ["structure search with the learned potential PET-MAD and D3 (213 atoms): 316 s on 16 vCPUs (AMD EPYC).", "r²SCAN+rVV10 potentials and edges of a bulk crystal in our DFT code, 2 runs (6 atoms): 4 to 9 s each on 16 vCPUs (AMD EPYC).", "HSE06 band edges of a bulk crystal in our DFT code (6 atoms): 11 s on 16 vCPUs (AMD EPYC).", "HSE06 band edges of a bulk crystal in our DFT code (6 atoms): 27 s on 16 vCPUs (AMD EPYC).", "r²SCAN+rVV10 relaxation of a slab in our DFT code, 3 runs (105 to 213 atoms): 173 to 1,047 s each on 16 vCPUs (AMD EPYC).", "r²SCAN+rVV10 single point of a slab in our DFT code, 3 runs (105 to 213 atoms): 59 to 722 s each on 16 vCPUs (AMD EPYC)."]}